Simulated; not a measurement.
{"material": "Pnma SrV₂O₆(001) on Amm2 BaTiO₃(010)", "family": "junctions of semiconductors and insulators", "design": {"substrate": "BaTiO3 Amm2", "film": "SrV2O6", "fit": 1}, "method": "One abrupt interface between two stoichiometric slabs in vacuum, at 0 K, with the film strained to the substrate. Indices are on the axes of each space group's standard setting. Each crystal was relaxed beforehand in r²SCAN+rVV10 in VASP. The learned potential PET-MAD ranked its faces and endings, and with D3 chose the arrangement, and but for magnetic metals and some other magnets set the film's thinning and inner displacements and each slab's far face, which DFT holds as they are. r²SCAN+rVV10 in our DFT code (PAW, 480 eV, dipole correction) relaxed up to 6 Å on each side of the interface, and the same atoms of each slab alone, for up to three pairs of endings. The values are those of the pair with the highest work of separation less the cost of its two cuts, which is the potential's less what the bare slabs gain in DFT. Band edges are those of the unstrained bulk crystals in HSE06, plus any spin–orbit shift from r²SCAN in VASP, lined up by the atoms' potentials in each slab's middle, and followed to the interface along any field there.", "check_against_measurements": {"summary": "The valence offsets were compared with published measurements on 103 pairs, whatever face was measured, and the conduction offsets on 40, many of them derived from measured gaps. They were 0.91 and 0.93 eV off (root mean square). Half of the valence offsets were within 0.38 eV, but 19 missed by over 1 eV, and the worst by 3.9 eV. Sorted afterwards, those with a face that is said to be made neutral by a partly filled plane, or with a warning of a field, did no better than predicting no change, and those with a gap of over 6 eV were about 1.2 eV off. The work and the dipole are unchecked. About a fifth of the library was added after this comparison: most of its magnets, ordered alloys and semimetals, every crystal of over 24 atoms, and those with Pr, Nd or a noble gas.", "properties": {"valence offset": {"bar": "missed, with a mean error in a change of 0.92 eV, against a bar of 0.35 and 1.76 for predicting no change", "least_change_taken_as_resolved": "0.95 eV"}, "conduction offset": {"bar": "missed, with a mean error in a change of 0.70 eV, against a bar of 0.35 and 1.42 for predicting no change", "least_change_taken_as_resolved": "0.95 eV"}}}, "warnings": ["Only those faces of SrV₂O₆ that have small cells were tried, so it may have one of lower energy.", "Nothing tests how far the two crystals would react in time, or whether this interface could be grown. Other faces, endings or oxygen contents can give very different values."], "caution": "Some of these results are doubtful; see the notes after them.", "substrate": {"formula": "BaTiO3", "space_group": "Amm2", "lattice_lengths_A": [3.972, 5.668, 5.683], "face": "(010)", "cells_in_the_ending": 1, "outer_planes_before_relaxing": "O, BaTiO at 1.4 Å, O₂ at 2.8 Å (the cut goes through a plane of O₂, and leaves it partly filled, with O)", "on_the_relaxed_bare_face": "each element's outermost atom lies at a depth of 0.0 Å for O, 1.1 Å for Ba and 1.2 Å for Ti", "hse06_gap_eV": 3.52, "r2scan_rvv10_gap_without_spin_orbit_coupling_eV": 2.44, "spin_orbit_coupling_included": true, "bare_ionisation_energy_eV": 6.99, "bare_electron_affinity_eV": 3.47}, "film": {"formula": "SrV2O6", "space_group": "Pnma", "lattice_lengths_A": [9.663, 3.646, 12.536], "face": "(001)", "cells_in_the_ending": 1, "outer_planes_before_relaxing": "O, VO₂ at 0.7 Å, SrVO at 1.2 Å, O at 2.4 Å", "on_the_relaxed_bare_face": "each element's outermost atom lies at a depth of 0.0 Å for O, 0.6 Å for V and 1.1 Å for Sr", "note": "The lattice lengths are the unstrained crystal's, and the bare levels the strained film's.", "hse06_gap_eV": 4.21, "r2scan_rvv10_gap_without_spin_orbit_coupling_eV": 2.97, "spin_orbit_coupling_included": true, "bare_ionisation_energy_eV": 8.2, "bare_electron_affinity_eV": 4.0}, "fit": "2 cells of SrV₂O₆(001) on 3 of BaTiO₃(010), with [010] along [10-1], in 67.7 Å² and 213 atoms; the film is strained by +1.1% and −5.0% in the plane and +2.8% along its normal", "values": {"valence_offset_eV": -0.81, "conduction_offset_eV": -0.12, "work_of_separation_J_per_m2": 0.76, "shortest_distance_across_A": 2.02, "interface_dipole_eV": 0.41, "alignment": "between types I and II, as the two conduction edges are nearly level"}, "standard_errors": {}, "definitions": {"valence_offset_eV": "The film's valence edge less the substrate's.", "conduction_offset_eV": "The film's conduction edge less the substrate's.", "work_of_separation_J_per_m2": "The energy to part the interface into two relaxed slabs, with the film still strained.", "shortest_distance_across_A": "The shortest distance between an atom of the substrate and one of the film.", "interface_dipole_eV": "How far joining raises the film's levels against the substrate's, from where a common vacuum level puts them."}, "search": ["the learned potential PET-MAD, with D3's dispersion, relaxed 32 placings, and has a work of separation of 0.83 J/m² for this one", "BaTiO₃ ends, before relaxing and in one cell of its face, in O, BaTiO at 1.4 Å, O₂ at 2.8 Å (the cut goes through a plane of O₂, and leaves it partly filled, with O)", "SrV₂O₆ ends, before relaxing and in one cell of its face, in O, VO₂ at 0.7 Å, SrVO at 1.2 Å, O at 2.4 Å"], "other_endings": [], "bonding": "shortest distance across 2.02 Å (V–O, the film's atom first); contacts within 1.17 times their covalent radii and 0.7 Å of both atoms' shortest: V–O 1.5 per nm² at 2.02 Å, O–Ti 1.5 per nm² at 2.18 Å, Sr–O 1.5 per nm² at 2.61 Å, O–Ba 4.4 per nm² at 2.69–3.10 Å, V–Ba 1.5 per nm² at 3.34 Å", "structure": {"cell_A": [[3.972, 5.683, 0.0], [-7.943, 5.683, 0.0], [0.0, 0.0, 53.76]], "symbols": "O Ba Ti O O O Ba Ti O O O Ba Ti O O O Ba Ti O O O Ba Ti O O O Ba Ti O O O Ba Ti O O O Ba Ti O O O Ba Ti O O O Ba Ti O O O Ba Ti O O O Ba Ti O O O Ba Ti O O O Ba Ti O O O Ba Ti O O O Ba Ti O O O Ba Ti O O O Ba Ti O O O Ba Ti O O O Ba Ti O O O Ba Ti O O O O V O O Sr V O O O O V Sr O O V O O O O V O O Sr V O O O O V Sr O O V O O O O V O O Sr V O O O O V Sr O O V O O O O V O O Sr V O O O O V Sr O O V O O O O V O O Sr V O O O O V Sr O O V O O O O V O O Sr V O O O O V Sr O O V O O", "substrate_atoms": 105, "positions_from_the_learned_potential_A": [[-1.99, 7.1, 7.39], [-3.97, 5.69, 8.45], [-1.98, 8.31, 8.63], [-3.98, 8.7, 8.55], [-1.99, 7.2, 10.05], [-5.96, 4.43, 9.93], [-3.97, 8.54, 11.43], [-5.95, 5.6, 11.38], [-3.97, 5.75, 11.38], [-5.96, 4.35, 12.79], [-1.99, 7.2, 12.84], [-3.97, 5.69, 14.24], [-1.99, 8.47, 14.24], [-3.97, 8.6, 14.24], [-1.99, 7.2, 15.63], [-5.96, 4.35, 15.68], [-3.97, 8.53, 17.07], [-5.96, 5.62, 17.07], [-3.97, 5.76, 17.07], [-5.96, 4.35, 18.46], [-1.99, 7.2, 18.51], [-3.97, 5.69, 19.9], [-1.99, 8.47, 19.9], [-3.97, 8.6, 19.9], [-2.0, 7.19, 21.26], [-5.97, 4.35, 21.39], [-4.0, 8.53, 22.76], [-5.91, 5.61, 22.82], [-4.01, 5.74, 22.77], [-6.02, 4.41, 24.23], [-2.02, 7.21, 24.04], [-3.91, 5.66, 25.74], [-1.92, 8.31, 25.47], [-4.01, 8.65, 25.75], [-1.89, 7.08, 26.67], [-5.96, 7.1, 7.39], [0.0, 0.01, 8.45], [-5.95, 8.31, 8.63], [-0.0, 3.01, 8.55], [-5.96, 7.2, 10.05], [1.98, 4.43, 9.93], [0.0, 2.85, 11.43], [1.99, 5.6, 11.38], [-0.0, 0.06, 11.38], [1.99, 4.35, 12.79], [-5.96, 7.2, 12.84], [0.0, 0.01, 14.24], [-5.96, 8.47, 14.24], [0.0, 2.92, 14.24], [-5.96, 7.2, 15.63], [1.99, 4.35, 15.68], [0.0, 2.85, 17.07], [1.99, 5.62, 17.07], [0.0, 0.08, 17.07], [1.99, 4.35, 18.46], [-5.96, 7.2, 18.51], [0.0, 0.01, 19.9], [-5.96, 8.47, 19.9], [0.0, 2.92, 19.9], [-5.95, 7.22, 21.29], [1.99, 4.35, 21.33], [0.07, 2.84, 22.73], [2.05, 5.6, 22.74], [-0.02, 0.1, 22.74], [1.99, 4.43, 24.15], [-5.93, 7.18, 24.24], [3.92, 5.65, 25.68], [-5.95, 8.26, 25.78], [-0.03, 2.88, 25.46], [-5.88, 6.93, 26.94], [1.98, 7.1, 7.39], [0.0, 5.69, 8.45], [-1.98, 2.63, 8.63], [-3.98, 3.01, 8.55], [-1.99, 1.51, 10.05], [-1.99, 4.43, 9.93], [-3.97, 2.85, 11.43], [-1.98, 5.6, 11.38], [-0.0, 5.75, 11.38], [-1.99, 4.35, 12.79], [-1.99, 1.51, 12.84], [0.0, 5.69, 14.24], [-1.99, 2.78, 14.24], [-3.97, 2.92, 14.24], [-1.99, 1.51, 15.63], [-1.99, 4.35, 15.68], [-3.97, 2.85, 17.07], [-1.99, 5.62, 17.07], [-0.0, 5.76, 17.07], [-1.99, 4.35, 18.46], [-1.99, 1.51, 18.51], [0.0, 5.69, 19.9], [-1.99, 2.78, 19.9], [-3.97, 2.92, 19.9], [-1.99, 1.52, 21.25], [-2.0, 4.34, 21.37], [-3.98, 2.86, 22.67], [-1.93, 5.61, 22.75], [-0.04, 5.75, 22.73], [-1.97, 4.42, 24.22], [-2.03, 1.52, 24.01], [0.07, 5.65, 25.66], [-1.94, 2.68, 25.38], [-3.99, 3.02, 25.49], [-2.01, 1.47, 26.65], [-4.3, 3.4, 46.37], [-3.08, 8.9, 46.11], [-5.55, 4.28, 45.74], [-7.36, 5.55, 45.82], [1.89, 5.3, 45.64], [-2.54, 2.08, 45.2], [-4.69, 10.02, 45.31], [-5.41, 4.16, 44.13], [-0.42, 6.96, 43.73], [-4.46, 9.85, 43.68], [-1.38, 1.29, 43.19], [-0.71, 7.17, 42.11], [-6.58, 4.96, 42.07], [-2.05, 8.12, 41.89], [-3.37, 2.69, 41.6], [-1.65, 1.49, 41.61], [0.89, 6.06, 41.27], [-0.44, 0.64, 40.8], [-3.77, 9.31, 40.12], [-5.1, 3.91, 39.61], [-2.57, 8.5, 39.26], [-0.87, 7.28, 39.29], [-2.17, 1.89, 39.06], [2.34, 5.02, 38.91], [-3.53, 2.79, 38.76], [-2.82, 8.65, 37.67], [-7.73, 5.81, 37.34], [-3.76, 2.96, 37.13], [1.15, 5.81, 36.81], [-7.5, 5.63, 35.71], [-1.63, 7.86, 35.56], [-6.14, 4.73, 35.42], [-4.84, 10.12, 35.18], [1.4, 5.65, 35.22], [-1.13, 1.07, 34.87], [0.2, 6.48, 34.36], [-4.41, 3.48, 33.67], [-3.08, 8.9, 33.17], [-5.61, 4.33, 32.88], [-7.35, 5.54, 32.87], [1.91, 5.27, 32.51], [-2.6, 2.11, 32.45], [-4.67, 10.02, 32.32], [-5.28, 4.14, 31.31], [-0.5, 6.98, 30.9], [-4.35, 9.82, 30.72], [-1.53, 1.5, 30.28], [-0.8, 7.2, 29.29], [-6.35, 4.91, 29.35], [-2.19, 8.12, 29.12], [-3.55, 2.78, 28.75], [-1.59, 1.38, 28.67], [0.79, 6.08, 28.55], [-0.35, 0.31, 28.32], [-2.31, 6.24, 46.37], [-5.07, 6.06, 46.11], [-3.57, 7.12, 45.74], [-5.38, 8.39, 45.82], [-0.09, 2.46, 45.64], [-0.56, 4.92, 45.2], [-6.67, 7.18, 45.31], [-3.42, 7.01, 44.13], [-2.4, 4.12, 43.73], [-6.45, 7.01, 43.68], [0.61, 4.13, 43.19], [-2.7, 4.33, 42.11], [-4.6, 7.8, 42.07], [-4.03, 5.28, 41.89], [-1.38, 5.53, 41.6], [0.34, 4.33, 41.61], [-1.1, 3.22, 41.27], [1.54, 3.48, 40.8], [-5.75, 6.47, 40.12], [-3.12, 6.75, 39.61], [-4.55, 5.66, 39.26], [-2.85, 4.44, 39.29], [-0.19, 4.73, 39.06], [0.36, 2.18, 38.91], [-1.54, 5.63, 38.76], [-4.81, 5.81, 37.67], [-5.75, 8.65, 37.34], [-1.78, 5.8, 37.13], [-0.83, 2.97, 36.81], [-5.51, 8.47, 35.71], [-3.62, 5.02, 35.56], [-4.16, 7.57, 35.42], [-6.82, 7.28, 35.18], [-0.58, 2.81, 35.22], [0.86, 3.91, 34.87], [-1.78, 3.63, 34.36], [-2.43, 6.32, 33.67], [-5.09, 6.07, 33.22], [-3.64, 7.16, 32.84], [-5.35, 8.38, 32.85], [-0.05, 2.45, 32.55], [-0.61, 4.95, 32.45], [-6.67, 7.17, 32.35], [-3.46, 6.96, 31.26], [-2.5, 4.19, 30.87], [-6.36, 6.94, 30.74], [0.84, 3.85, 30.12], [-2.73, 4.31, 29.24], [-4.7, 7.9, 29.12], [-3.96, 5.39, 28.77], [-1.34, 5.46, 28.8], [0.34, 4.3, 28.67], [-1.14, 3.23, 28.31], [1.52, 3.81, 27.47]], "relaxed_positions_A": [[-1.99, 7.1, 7.39], [-3.97, 5.69, 8.45], [-1.98, 8.31, 8.63], [-3.98, 8.7, 8.55], [-1.99, 7.2, 10.05], [-5.96, 4.43, 9.93], [-3.97, 8.54, 11.43], [-5.95, 5.6, 11.38], [-3.97, 5.75, 11.38], [-5.96, 4.35, 12.79], [-1.99, 7.2, 12.84], [-3.97, 5.69, 14.24], [-1.99, 8.47, 14.24], [-3.97, 8.6, 14.24], [-1.99, 7.2, 15.63], [-5.96, 4.35, 15.68], [-3.97, 8.53, 17.07], [-5.96, 5.62, 17.07], [-3.97, 5.76, 17.07], [-5.96, 4.35, 18.46], [-1.99, 7.2, 18.51], [-3.97, 5.69, 19.9], [-1.99, 8.47, 19.9], [-3.97, 8.6, 19.9], [-2.0, 7.19, 21.28], [-5.97, 4.35, 21.4], [-4.0, 8.54, 22.76], [-5.91, 5.62, 22.8], [-4.01, 5.75, 22.78], [-6.02, 4.42, 24.23], [-2.02, 7.22, 24.06], [-3.9, 5.7, 25.7], [-1.91, 8.34, 25.47], [-4.02, 8.67, 25.78], [-1.87, 7.13, 26.7], [-5.96, 7.1, 7.39], [0.0, 0.01, 8.45], [-5.95, 8.31, 8.63], [-0.0, 3.01, 8.55], [-5.96, 7.2, 10.05], [1.98, 4.43, 9.93], [0.0, 2.85, 11.43], [1.99, 5.6, 11.38], [-0.0, 0.06, 11.38], [1.99, 4.35, 12.79], [-5.96, 7.2, 12.84], [0.0, 0.01, 14.24], [-5.96, 8.47, 14.24], [0.0, 2.92, 14.24], [-5.96, 7.2, 15.63], [1.99, 4.35, 15.68], [0.0, 2.85, 17.07], [1.99, 5.62, 17.07], [0.0, 0.08, 17.07], [1.99, 4.35, 18.46], [-5.96, 7.2, 18.51], [0.0, 0.01, 19.9], [-5.96, 8.47, 19.9], [0.0, 2.92, 19.9], [-5.95, 7.21, 21.3], [1.99, 4.35, 21.34], [0.07, 2.86, 22.73], [2.05, 5.61, 22.74], [-0.02, 0.1, 22.74], [1.99, 4.44, 24.16], [-5.93, 7.19, 24.25], [3.91, 5.67, 25.65], [-5.96, 8.27, 25.77], [-0.03, 2.9, 25.47], [-5.89, 6.91, 26.94], [1.98, 7.1, 7.39], [0.0, 5.69, 8.45], [-1.98, 2.63, 8.63], [-3.98, 3.01, 8.55], [-1.99, 1.51, 10.05], [-1.99, 4.43, 9.93], [-3.97, 2.85, 11.43], [-1.98, 5.6, 11.38], [-0.0, 5.75, 11.38], [-1.99, 4.35, 12.79], [-1.99, 1.51, 12.84], [0.0, 5.69, 14.24], [-1.99, 2.78, 14.24], [-3.97, 2.92, 14.24], [-1.99, 1.51, 15.63], [-1.99, 4.35, 15.68], [-3.97, 2.85, 17.07], [-1.99, 5.62, 17.07], [0.0, 5.76, 17.07], [-1.99, 4.35, 18.46], [-1.99, 1.51, 18.51], [0.0, 5.69, 19.9], [-1.99, 2.78, 19.9], [-3.97, 2.92, 19.9], [-1.99, 1.52, 21.26], [-1.99, 4.35, 21.38], [-3.98, 2.87, 22.68], [-1.92, 5.62, 22.74], [-0.04, 5.77, 22.74], [-1.96, 4.43, 24.23], [-2.02, 1.54, 24.02], [0.07, 5.68, 25.65], [-1.94, 2.72, 25.37], [-3.99, 3.04, 25.48], [-2.02, 1.5, 26.67], [-4.3, 3.4, 46.35], [-3.09, 8.9, 46.09], [-5.56, 4.28, 45.72], [-7.37, 5.55, 45.79], [1.89, 5.3, 45.62], [-2.55, 2.08, 45.18], [-4.69, 10.02, 45.29], [-5.41, 4.17, 44.11], [-0.43, 6.96, 43.7], [-4.47, 9.85, 43.66], [-1.38, 1.29, 43.17], [-0.72, 7.17, 42.09], [-6.59, 4.96, 42.05], [-2.05, 8.12, 41.87], [-3.38, 2.69, 41.57], [-1.65, 1.49, 41.59], [0.88, 6.06, 41.25], [-0.45, 0.64, 40.78], [-3.77, 9.31, 40.1], [-5.11, 3.91, 39.58], [-2.57, 8.5, 39.23], [-0.87, 7.28, 39.27], [-2.18, 1.89, 39.04], [2.34, 5.02, 38.88], [-3.54, 2.79, 38.74], [-2.83, 8.65, 37.65], [-7.74, 5.81, 37.32], [-3.77, 2.96, 37.11], [1.15, 5.81, 36.78], [-7.51, 5.63, 35.69], [-1.64, 7.86, 35.54], [-6.15, 4.73, 35.4], [-4.84, 10.12, 35.16], [1.4, 5.65, 35.19], [-1.14, 1.07, 34.84], [0.2, 6.48, 34.34], [-4.42, 3.48, 33.65], [-3.08, 8.9, 33.15], [-5.62, 4.33, 32.85], [-7.36, 5.54, 32.86], [1.9, 5.28, 32.52], [-2.63, 2.12, 32.4], [-4.69, 10.03, 32.31], [-5.3, 4.16, 31.29], [-0.55, 7.0, 30.89], [-4.38, 9.84, 30.71], [-1.56, 1.51, 30.26], [-0.85, 7.23, 29.27], [-6.36, 4.93, 29.3], [-2.25, 8.15, 29.13], [-3.61, 2.8, 28.77], [-1.6, 1.36, 28.64], [0.76, 6.09, 28.55], [-0.37, 0.29, 28.3], [-2.32, 6.24, 46.35], [-5.08, 6.06, 46.09], [-3.57, 7.12, 45.72], [-5.38, 8.39, 45.79], [-0.1, 2.46, 45.62], [-0.56, 4.92, 45.18], [-6.68, 7.18, 45.29], [-3.43, 7.01, 44.11], [-2.41, 4.12, 43.7], [-6.45, 7.01, 43.66], [0.6, 4.13, 43.17], [-2.7, 4.33, 42.09], [-4.6, 7.81, 42.05], [-4.04, 5.28, 41.87], [-1.39, 5.53, 41.57], [0.33, 4.33, 41.59], [-1.11, 3.22, 41.25], [1.54, 3.48, 40.78], [-5.76, 6.47, 40.1], [-3.12, 6.75, 39.58], [-4.56, 5.66, 39.23], [-2.86, 4.44, 39.27], [-0.19, 4.73, 39.04], [0.35, 2.18, 38.88], [-1.55, 5.63, 38.74], [-4.81, 5.81, 37.65], [-5.76, 8.65, 37.32], [-1.78, 5.81, 37.11], [-0.84, 2.97, 36.78], [-5.52, 8.47, 35.69], [-3.62, 5.02, 35.54], [-4.16, 7.57, 35.4], [-6.83, 7.28, 35.16], [-0.59, 2.81, 35.19], [0.85, 3.91, 34.84], [-1.79, 3.63, 34.34], [-2.43, 6.32, 33.65], [-5.09, 6.07, 33.21], [-3.65, 7.17, 32.82], [-5.37, 8.38, 32.84], [-0.07, 2.45, 32.56], [-0.62, 4.95, 32.4], [-6.68, 7.18, 32.34], [-3.48, 6.96, 31.24], [-2.53, 4.21, 30.88], [-6.39, 6.96, 30.72], [0.76, 3.89, 30.17], [-2.75, 4.31, 29.25], [-4.74, 7.93, 29.06], [-3.97, 5.41, 28.78], [-1.38, 5.48, 28.79], [0.29, 4.32, 28.69], [-1.19, 3.25, 28.33], [1.49, 3.8, 27.53]], "largest_force_eV_per_A": 0.038}, "notes_on_the_results": {"warnings": ["BaTiO₃'s bare levels, and so the dipole, are those of its partly filled plane, and may be far from a real surface's. So may the line-up, where the crystals hardly bond."]}, "run_times": ["structure search with the learned potential PET-MAD and D3 (213 atoms): 708 s on 16 vCPUs (AMD EPYC).", "r²SCAN+rVV10 potentials and edges of a bulk crystal in our DFT code, 2 runs (5 to 36 atoms): 17 to 26 s each on 16 vCPUs (Intel Xeon).", "HSE06 band edges of a bulk crystal in our DFT code (5 atoms): 19 s on 16 vCPUs (Intel Xeon).", "HSE06 band edges of a bulk crystal in our DFT code (36 atoms): 17 s on 60 vCPUs (AMD EPYC).", "r²SCAN+rVV10 relaxation of a slab in our DFT code, 3 runs (105 to 213 atoms): 124 to 702 s each on 16 vCPUs (Intel Xeon).", "r²SCAN+rVV10 single point of a slab in our DFT code, 3 runs (105 to 213 atoms): 36 to 298 s each on 16 vCPUs (AMD EPYC, Intel Xeon)."]}